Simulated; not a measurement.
{"material": "amorphous La₅₂Al₃₆Si₁₂ oxide", "family": "silicate, aluminate and oxynitride glasses", "design": {"Al": 36, "Mg": 0, "Sr": 0, "La": 52, "Y": 0, "Sc": 0, "Ta": 0, "Ti": 0, "nitrogen": 0}, "nominal_atomic_percent": {"La": 20.31, "Al": 14.06, "Si": 4.69, "O": 60.94}, "method": "One small cell of this glass, which a learned potential quenched from the melt. r²SCAN in the DFT code relaxed the atoms without spin, in a cell whose volume the potential had set, and HSE06 was run on the result. A gap lies between a cell's highest filled and lowest empty levels at Γ, so tail and defect states count. The formation energy is from the elements' crystals and O₂ and N₂ molecules, with no correction. The quench is many orders of magnitude faster than any real melt's, and the glass has no hydrogen or pores, so a deposited film may be denser or lighter. This composition may crystallise or unmix when it is really melted.", "check_against_measurements": "None of these values has been checked against measurements.", "atoms_in_the_cell": {"Al": 12, "La": 16, "O": 50, "Si": 4}, "shows_crystalline_order": false, "formation_energy_ev_per_atom": -3.406, "r2scan_gap_ev": 4.167, "hse06_gap_ev": 5.224, "relaxation": {"converged": true, "steps": 9, "energy_change_ev": -0.107, "largest_force_left_ev_per_angstrom": 0.055}, "structure_from_the_learned_potential": {"cubic_cell_side_angstrom": 10.643, "positions_angstrom": {"Al": [[10.117, 4.438, 5.511], [7.143, 9.388, 6.935], [6.726, 9.299, 10.047], [10.054, 3.076, 8.634], [2.347, 9.216, 7.06], [3.696, 6.922, 3.049], [0.57, 5.467, 10.426], [6.194, 6.389, 1.031], [0.696, 6.597, 2.844], [5.463, 4.495, 3.335], [4.658, 9.412, 1.772], [2.052, 2.826, 10.446]], "La": [[1.671, 1.936, 6.679], [4.048, 0.181, 8.894], [1.869, 10.158, 3.938], [5.112, 6.939, 6.422], [1.702, 6.081, 7.068], [3.563, 6.797, 10.037], [9.085, 1.272, 4.951], [1.873, 3.54, 3.34], [9.121, 8.534, 1.517], [8.839, 4.472, 2.49], [8.436, 6.287, 8.528], [5.199, 3.665, 8.83], [5.354, 1.841, 1.607], [4.8, 1.29, 5.146], [10.105, 10.069, 8.73], [9.646, 7.914, 5.342]], "O": [[8.376, 9.301, 3.81], [2.04, 4.551, 0.119], [10.315, 5.836, 4.067], [5.709, 4.82, 5.064], [1.149, 6.691, 9.312], [6.224, 9.679, 5.404], [0.395, 0.354, 5.645], [1.745, 10.347, 8.301], [3.505, 8.089, 1.726], [7.411, 7.638, 6.807], [10.595, 6.166, 1.291], [1.369, 4.269, 5.698], [6.765, 3.688, 2.513], [10.194, 3.172, 4.048], [9.154, 2.009, 1.092], [9.966, 5.92, 6.779], [3.235, 10.258, 5.987], [9.865, 4.552, 9.624], [5.162, 6.039, 2.512], [5.126, 10.247, 0.266], [5.436, 5.294, 10.487], [3.754, 7.334, 4.734], [8.3, 4.559, 5.09], [2.539, 1.77, 4.55], [6.078, 8.907, 2.711], [3.511, 8.216, 7.969], [10.525, 10.428, 0.423], [9.071, 1.666, 9.152], [3.99, 0.086, 2.768], [6.802, 2.506, 5.956], [1.068, 2.563, 9.005], [4.237, 3.277, 3.135], [1.067, 8.248, 6.368], [6.798, 2.387, 10.34], [6.235, 9.78, 8.386], [8.449, 8.407, 9.674], [7.764, 10.604, 0.171], [6.754, 0.745, 3.538], [5.897, 7.85, 0.049], [3.703, 2.212, 10.318], [4.124, 1.985, 7.405], [1.185, 2.096, 1.187], [6.861, 4.806, 7.396], [3.898, 5.503, 7.984], [9.946, 3.072, 6.873], [7.867, 6.444, 1.514], [8.734, 10.052, 6.803], [10.528, 0.583, 2.921], [0.315, 8.277, 3.143], [2.284, 5.904, 2.889]], "Si": [[8.137, 1.517, 10.492], [6.818, 9.785, 3.843], [10.546, 1.085, 1.405], [6.976, 4.113, 5.895]]}}, "structure_relaxed_by_dft": {"cubic_cell_side_angstrom": 10.643, "positions_angstrom": {"Al": [[10.113, 4.446, 5.518], [7.15, 9.387, 6.932], [6.674, 9.321, 10.047], [10.055, 3.084, 8.666], [2.365, 9.212, 7.032], [3.719, 6.942, 3.046], [0.587, 5.463, 10.432], [6.218, 6.366, 1.022], [0.724, 6.607, 2.842], [5.474, 4.513, 3.338], [4.595, 9.453, 1.809], [2.031, 2.814, 10.479]], "La": [[1.66, 1.987, 6.691], [4.019, 0.192, 8.905], [1.809, 10.195, 3.969], [5.128, 6.925, 6.421], [1.735, 6.112, 7.038], [3.569, 6.751, 10.017], [9.05, 1.276, 4.954], [1.87, 3.565, 3.372], [9.161, 8.523, 1.487], [8.865, 4.462, 2.472], [8.446, 6.293, 8.538], [5.213, 3.652, 8.804], [5.335, 1.863, 1.614], [4.795, 1.296, 5.145], [10.125, 10.102, 8.696], [9.617, 7.873, 5.316]], "O": [[8.329, 9.238, 3.778], [2.035, 4.534, 0.156], [10.353, 5.82, 4.052], [5.708, 4.837, 5.069], [1.208, 6.65, 9.308], [6.224, 9.675, 5.405], [0.367, 0.392, 5.68], [1.784, 10.317, 8.299], [3.491, 8.099, 1.714], [7.423, 7.638, 6.812], [10.62, 6.187, 1.285], [1.367, 4.275, 5.692], [6.781, 3.709, 2.528], [10.165, 3.162, 4.085], [9.123, 1.993, 1.095], [9.984, 5.959, 6.783], [3.253, 10.266, 5.974], [9.866, 4.561, 9.648], [5.171, 6.048, 2.502], [5.139, 10.187, 0.273], [5.431, 5.248, 10.512], [3.778, 7.329, 4.744], [8.301, 4.641, 5.097], [2.547, 1.807, 4.575], [5.98, 8.885, 2.748], [3.498, 8.157, 7.914], [10.552, 10.452, 0.413], [9.052, 1.674, 9.15], [3.927, 0.145, 2.746], [6.824, 2.535, 5.91], [1.057, 2.542, 9.033], [4.251, 3.289, 3.156], [1.065, 8.291, 6.304], [6.784, 2.358, 10.346], [6.224, 9.781, 8.373], [8.597, 8.395, 9.635], [7.772, 10.574, 0.143], [6.723, 0.714, 3.511], [6.012, 7.77, 10.592], [3.679, 2.184, 10.352], [4.131, 1.971, 7.422], [1.139, 2.124, 1.239], [6.859, 4.807, 7.394], [3.897, 5.446, 8.018], [9.931, 3.12, 6.911], [7.879, 6.446, 1.544], [8.737, 10.043, 6.779], [10.455, 0.561, 2.926], [0.322, 8.28, 3.131], [2.307, 5.918, 2.916]], "Si": [[8.128, 1.495, 10.488], [6.789, 9.758, 3.83], [10.522, 1.085, 1.417], [6.988, 4.14, 5.883]]}}, "run_times": ["a learned potential's quench at 7 K/ps in LAMMPS, 4 melts to a run, 4 runs (399 to 402 atoms): 2,612 to 2,754 s each on 4 vCPUs (AMD EPYC).", "a learned potential's quench of 6 small cells in LAMMPS (82 atoms): 202 s on 4 vCPUs (AMD EPYC).", "r²SCAN relaxation, 6 runs (79 to 82 atoms): 48 to 109 s each on 16 vCPUs (AMD EPYC).", "r²SCAN single point, 6 runs (79 to 82 atoms): 6 to 25 s each on 16 vCPUs (AMD EPYC, Intel Xeon).", "HSE06 single point, 6 runs (79 to 82 atoms): 15 to 28 s each on 16 vCPUs (AMD EPYC)."]}